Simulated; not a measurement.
{"formula": "KRaTaS4", "space_group": "P2_1/m", "property": "band gap", "method": {"name": "HSE06, without phonons or spin–orbit coupling, but for the values that name the coupling", "program": "dft", "known_error": "In our tests on 150 semiconductors to which it gave 1 to 4 eV, HSE06 missed the measured gap by 0.3 eV on average, and was up to about 1 eV too narrow in ionic ones."}, "notes": ["HSE06's band edges were sought on its k-mesh, at points where the ground state's bands lie at or near their edges, and where its own levels pointed to a narrower gap. So a place that symmetry doesn't fix is usually taken from those bands, and is only rough.", "The change that spin–orbit coupling makes to the gap is from HSE06 made self-consistent with it.", "Coordinates of k are in the reciprocal axes of the conventional cell.", "The remaining notes are on the crystal's structure and ground state.", "Nearly all the compounds of Ra from which the hull is built are copies of like elements' compounds, so a missing competing phase is likelier than usual."], "structure": {"cell": {"a": 7.222, "b": 6.942, "c": 8.923, "beta": 107.71}, "sites": [["K", "2e", 0.203, 0.25, 0.4267], ["Ra", "2e", 0.2755, 0.25, 0.952], ["Ta", "2e", 0.7008, 0.25, 0.7821], ["S", "2e", 0.8633, 0.25, 0.0462], ["S", "2e", 0.9086, 0.25, 0.636], ["S", "4f", 0.5007, 0.0072, 0.2692]], "relaxed_in": "r²SCAN+rVV10", "starting_structure": "a guess, made by putting other elements into another crystal's structure, with its cell estimated from like compounds, by learned potentials and a fit to DFT's volumes"}, "values": {"band_gap_eV": 3.55, "gap_type": "indirect, but nearly direct", "valence_top_at": "near k = (0.3, 0, 0.2)", "conduction_bottom_at": "Γ", "least_direct_gap_eV": 3.56, "least_direct_gap_at": "Γ", "band_gap_with_spin_orbit_eV": 3.54, "least_direct_gap_with_spin_orbit_eV": 3.56}, "ground_state": {"method": "r²SCAN+rVV10", "program": "dft", "energy_above_hull_meV_per_atom": 19, "band_gap_eV": 2.92, "band_gap_with_spin_orbit_eV": 2.92, "magnetic_order": "none"}, "run_times": {"this_property": ["HSE06 single point with band energies (14 atoms, 24 k-points, bands at 6 k-points): 18 s on 32 vCPUs (Intel Xeon).", "HSE06 single point with band energies (14 atoms, 12 k-points, bands at 2 k-points): 18 s on 16 vCPUs (Intel Xeon).", "HSE06+SOC single point with band energies (14 atoms, 12 k-points, bands at 2 k-points): 5.9 min on 32 vCPUs (Intel Xeon).", "Together these used 3.4 vCPU-hours."]}}